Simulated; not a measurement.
{"reaction": "Cu(Me-amd) + H → Cu(CH3NC(CH3)NCH2) + H2", "what": "Abstraction in the gas: H takes H from C.", "abbreviations": {"Me-amd": "N,N'-dimethylacetamidinate, C4H9N2"}, "about": "One reaction of two uncharged molecules in the gas. The first is a precursor for atomic layer or chemical vapour deposition, a fragment of one or the product of its earlier exchanges, and the other a co-reactant, etchant, by-product or radical that it may meet. Such reactions run where doses overlap, and are only analogues of those on a surface. The reaction was listed by rule, so the same pair may react faster in another way, and its molecules may never have been made. Each is taken as a monomer, though some, such as BH3 and many of Al's, dimerise. Formulas show which atoms are joined, and no multiple bonds.", "method": {"program": "PySCF 2.15.1, in Gaussian basis sets with density fitting. Elements beyond Kr have scalar-relativistic core potentials, and lighter ones no relativity.", "search": "The learned potential OrbMol-v2 searched each molecule's shapes, conformers and spins. It sought the path from random guesses with the bonds half made, and by drawing the free molecules together, and followed each saddle down on both sides. Isomers of one complex are taken to interconvert freely.", "structures": "The lowest few forms of each molecule and the lowest path's saddles were relaxed in ωB97X-D3(BJ), in def2-TZVP with def2-SVP on C and H. So were that path's intermediates, and the reactants' complex and the deepest one where the potential binds them by over 34 kJ/mol, in one whole spin. That functional also gave the harmonic vibrations (by finite differences), the dipoles, the Mayer bond orders and the Hirshfeld charges, whose free atoms are spherical, spin-restricted Hartree–Fock ones.", "energies": "Single points on those structures in def2-TZVPD, with no counterpoise correction. ωB97M-V is the main method, and each molecule has the spin that is lowest in it. Open shells are unrestricted, and so is a singlet saddle, pair's complex or molecule with a partly filled d shell, where ωB97X-D3(BJ) finds that lower. Those states were tested for stability only in that functional, from which the others start. The d⁰ molecules of Cr, Ru and Os were tested too, unless a doubt says otherwise, but are taken as open shells only where all four functionals prefer that by 8 kJ/mol or more, since exact exchange favours it. Other singlet molecules are restricted and untested. r²SCAN has no exact exchange, and usually puts barriers too low. Spin–orbit coupling is left out, but for the levels of free O, OH and halogen atoms, which are from separate first-order PBE0 runs in our DFT code.", "CCSD(T)": "On restricted Hartree–Fock orbitals with a frozen core, in def2-TZVPP, plus MP2's change on going to def2-QZVPP. It isn't extrapolated to a complete basis. Transition metals' outer s and p shells, and the d shells of Ga to Br and In to I, are correlated in these valence bases with no counterpoise correction, which overbinds their saddles and complexes (by up to 26 kJ/mol, or 39%, in a few tests in MP2).", "thermal_terms": "Ideal gases at 1 bar, of rigid rotors with unscaled harmonic vibrations, each in one conformer. The entropy of modes under about 100 cm⁻¹ is damped by Grimme's formula. All the methods share these terms.", "rates": "Transition-state theory from the free reactants over each saddle, with Eckart's tunnelling. That is in series with their meeting, as hard spheres 5 Å across, and with the products' parting, by detailed balance with such a meeting (or for a single product, with its falling apart at kT/h). They're forward rates, in the limit of high pressure, with any complex in a steady state. An error of 10 kJ/mol changes one eightfold at 300 °C. The shared entropies' error can be tenfold too, and isn't in the spread."}, "known_errors": ["Against measurements on small molecules, ωB97M-V missed three of our five marks. Its reaction enthalpies are off by 7 kJ/mol on average (8%) in 27 cases with no transition metal, which passed, and by 20 (24%) in 14 with one, which missed. Its 16 rates of abstraction are off threefold on average, which passed. Its 12 other rates are off twentyfold, and their changes between like cases by 106%, which missed. The worst are its only two of transition metals: Ti(NMe2)4 with NH3 is ten million times too slow, for no known reason, and Fe(CO)4 with H2, which changes spin, 20,000 times too fast. Its 20 activation energies are off by 7 kJ/mol (42%), which missed. In that order CCSD(T), which lacks that Ti case, is off by 6%, 16%, elevenfold, eightfold and 21%. Four more cases have no calculated rate. Nearly all the rates are of silanes and germanes, and none is of Mo, W, Ru, Rh or Ir, nor of an exchange between centres, a silylation, an addition to an oxo or a transfer of O.", "In 47 random cases with a rate, most of them small, a separate search from other random starts gave one over ten times higher in 1 (2%), by 300,000 times, and over ten times lower in 2.", "DFT refines only the potential's lowest saddle for a stage, unless that fails. "], "molecules": {"Cu(Me-amd)": {"spin": "singlet", "reacting_bonds": ["C–H 1.10 Å, order 0.97"], "charges_e": ["Cu +0.38", "C -0.08"], "dipole_D": 0.59, "symmetry_number": 1}, "H": {"spin": "doublet", "dipole_D": 0.0, "symmetry_number": 1}, "Cu(CH3NC(CH3)NCH2)": {"spin": "doublet", "charges_e": ["Cu +0.34"], "dipole_D": 2.7, "symmetry_number": 1}, "H2": {"spin": "singlet", "reacting_bonds": ["H–H 0.76 Å, order 1.00"], "dipole_D": 0.0, "symmetry_number": 2}}, "reaction_enthalpy_at_298_K_kJ_mol": {"ωB97M-V": -96.1, "PW6B95-D3(BJ)": -110.1, "PBE0-D3(BJ)": -103.7, "r²SCAN-D4": -139.5, "CCSD(T)": -102.2, "range": "43.4 kJ/mol, 39% of their mean size", "signs": "agree"}, "of_which_zero_point_kJ_mol": -5.3, "reaction_entropy_at_298_K_J_mol_K": 6.3, "ωB97M-V_reaction_free_energy_at_1_bar_kJ_mol": {"100 °C": -98.7, "200 °C": -100.0, "300 °C": -101.3, "400 °C": -102.8}, "paths": [{"whole_spin": "doublet", "tries": 312, "path": "The lowest found. A lower one may exist.", "stages": [{"saddle_between": "the reactants' complex and the products' complex, by descents on the potential, whose saddle is like this one", "imaginary_mode_cm-1": "1009i", "enthalpy_over_the_free_reactants_at_298_K_kJ_mol": {"ωB97M-V": -69.5, "PW6B95-D3(BJ)": -82.0, "PBE0-D3(BJ)": -91.5, "r²SCAN-D4": -133.5, "CCSD(T)": -86.1, "range": "64.0 kJ/mol, 69% of their mean size", "signs": "agree"}, "of_which_zero_point_kJ_mol": 2.1, "entropy_at_298_K_J_mol_K": -116.0, "parting": ["C–H 1.58 Å, order 0.32"], "forming": ["H–H 1.08 Å, order 0.32"], "other_bonds_between_the_two": ["Cu–H 1.59 Å, order 0.54"], "charge_on_the_first_reactants_atoms_e": 0.1, "spin_on_them": 0.87, "structure_Å": "Cu 0.00 0.00 0.00; C 2.67 -0.53 -1.31; H 2.90 -1.01 -2.27; H 3.54 -0.69 -0.64; H 2.58 0.55 -1.49; N 1.44 -1.02 -0.71; C 1.31 -2.33 -0.47; C 2.43 -3.28 -0.78; H 2.15 -4.29 -0.44; H 2.62 -3.31 -1.86; H 3.36 -2.98 -0.28; N 0.23 -2.86 0.10; C -0.99 -2.24 0.04; H -1.79 -2.72 0.62; H -1.18 -0.83 0.74; H -1.32 -1.88 -0.96; H -1.26 0.23 0.94"}], "lowest_complexes_found": [{"what": "the reactants' complex", "enthalpy_over_the_free_reactants_at_298_K_kJ_mol": {"ωB97M-V": -182.3, "PW6B95-D3(BJ)": -186.3, "PBE0-D3(BJ)": -191.2, "r²SCAN-D4": -227.3, "range": "45.0 kJ/mol, 23% of their mean size", "signs": "agree"}, "entropy_at_298_K_J_mol_K": -91.3, "parting": ["C–H 1.10 Å, order 0.96"], "forming": ["H–H 3.48 Å, order 0.00"], "other_bonds_between_the_two": ["Cu–H 1.51 Å, order 0.90"], "charge_on_the_first_reactants_atoms_e": 0.22, "spin_on_them": 0.9}]}], "rates": {"°C": [100, 200, 300, 400], "log10_rate_constant_cm3_per_molecule_and_s": {"ωB97M-V": [-8.7, -8.6, -8.6, -8.5], "PW6B95-D3(BJ)": [-8.7, -8.6, -8.6, -8.5], "PBE0-D3(BJ)": [-8.7, -8.6, -8.6, -8.5], "r²SCAN-D4": [-8.7, -8.6, -8.6, -8.5], "CCSD(T)": [-8.7, -8.6, -8.6, -8.5], "range": [0.0, 0.0, 0.0, 0.0]}, "ωB97M-V_log10_chance_per_collision": [0.0, 0.0, 0.0, 0.0], "ωB97M-V_limited_at_300_°C_by": "the reactants' meeting, so this is only a ceiling, and the need to line up can make the real rate far lower", "ωB97M-V_tunnelling_factor_at_the_highest_saddle": [1.0, 1.0, 1.0, 1.0]}, "doubts": ["Some of these results are doubtful; see the notes after them."], "notes_on_the_results": {"doubts": ["Its highest saddle lies below the free reactants in electronic energy, where transition-state theory overstates the rate. No barrier was sought on the way into the complex before it."]}, "run_times": ["search over shapes, conformers and spins, with the learned potential OrbMol-v2, 3 runs (2 to 16 atoms): 12 to 63 s each on 4 vCPUs (AMD EPYC, Intel Xeon).", "ωB97X-D3(BJ) relaxations and vibrations, and single points in four functionals, in PySCF, 2 runs (15 to 16 atoms): 1,085 to 1,655 s each on 8 vCPUs (AMD EPYC).", "ωB97X-D3(BJ) relaxations and vibrations, and single points in four functionals, in PySCF, 2 runs (1 to 2 atoms): 3 to 8 s each on 4 vCPUs (AMD EPYC).", "search for a reaction's path, with the learned potential OrbMol-v2, 2 runs (17 atoms): 419 to 740 s each on 16 vCPUs (AMD EPYC).", "ωB97X-D3(BJ) saddle search and vibrations, and single points in four functionals, in PySCF (17 atoms): 950 s on 8 vCPUs (AMD EPYC).", "ωB97X-D3(BJ) relaxation of a complex, its vibrations, and single points in four functionals, in PySCF (17 atoms): 1,351 s on 8 vCPUs (AMD EPYC).", "CCSD(T) in a triple-zeta basis, and MP2 in that and a quadruple-zeta one, in PySCF, 3 runs (15 to 17 atoms): 3,527 to 16,370 s each on 32 vCPUs (AMD EPYC, Intel Xeon).", "CCSD(T) in a triple-zeta basis, and MP2 in that and a quadruple-zeta one, in PySCF, 2 runs (1 to 2 atoms): 2 to 4 s each on 4 vCPUs (AMD EPYC)."]}